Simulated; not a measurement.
{"property": "wetting of a surface by a metal: the energies of its first pseudomorphic layers", "metal": "Zn", "substrate": "Mg(0001)", "series": ["Whole layers on Mg(0001), by the metal", "Whole layers of Zn, by the substrate"], "slab": "The slab was cut from the bulk crystal, and its lowest 2 atoms are held. Its cell has 8 atoms.", "method": "Plane-wave PAW DFT, with a dipole correction, a 15×15 k-mesh and 0.15 eV of Gaussian smearing, from which the energies are extrapolated to none. r²SCAN+rVV10 (cutoff 450 eV) chose the structures. PBEsol (420 eV), rev-vdW-DF2 (420 eV) and RPBE (420 eV) relaxed those again wherever they give a value, with no wider search. Each of these has its own lattice constant, with r²SCAN+rVV10's c/a. In the DFT code each final energy had a search for lower electronic states with collinear spins, which doesn't try every magnetic order. There is no spin–orbit, zero-point or thermal term, and no vibrations were calculated. The free atom is in each method's lowest state, which needn't be the real atom's.", "search": "Each layer has one atom in the face's smallest cell. It was relaxed from each deep hollow of the best stack so far. Each method then relaxed the best again from a shifted start with no symmetry, while the other places may be saddles. The buried layer began as the first, with its atom and the substrate's top one swapped. The face's smallest cell allows nothing with a longer period, such as a slightly denser or looser layer, a dislocation, a ripple, or an alloy or antiferromagnetic order within a layer, any of which could lie lower. The clean face is unreconstructed too, which favours wetting where the real one reconstructs.", "definitions": "A layer's energy is the best stack's with it less the best without it, for each atom, over the unstrained bulk metal. If the first is negative, a whole layer is lower than large islands on this bare surface, so the metal wets it in equilibrium. If it's positive, this pseudomorphic layer alone doesn't wet.", "known_errors": "This method missed our own mark against measurements. In r²SCAN+rVV10 the first layer's sign gave the observed growth in 29 of 35 pairs, and wrongly said 'wets' in 1 and 'does not wet' in 5, while guessing that metals alone are wetted gets 29. Most of the latter misses are cobalt's. Real growth needn't be in equilibrium, and no nitride or carbide was among those pairs. On twelve of their own faces, metals' layers, which should be zero, were within 0.04 eV of it (about 1% of their cohesive energies). The smallest cell can hold a layer that isn't stable. Growing a stack layer by layer can miss a lower one. ", "layers'_energies_over_the_bulk_metal_eV": {"layer 1": {"r²SCAN+rVV10": 0.45, "PBEsol": 0.38, "rev-vdW-DF2": 0.25, "RPBE": 0.16}, "layer 2": {"r²SCAN+rVV10": 0.19, "PBEsol": 0.16, "rev-vdW-DF2": 0.12, "RPBE": 0.1}, "layer 3": {"r²SCAN+rVV10": 0.15, "PBEsol": 0.15, "rev-vdW-DF2": 0.11, "RPBE": 0.1}}, "agreement_on_the_sign": {"layer 1": "all 4 methods agree", "layer 2": "all 4 methods agree", "layer 3": "all 4 methods agree"}, "first_layer's_change_of_the_surface_energy_J_per_m2": {"r²SCAN+rVV10": 0.83, "PBEsol": 0.7, "rev-vdW-DF2": 0.46, "RPBE": 0.28}, "first_layer's_binding_against_free_atoms_eV": {"r²SCAN+rVV10": 1.23, "PBEsol": 1.2, "rev-vdW-DF2": 0.85, "RPBE": 0.59}, "first_layer_buried_under_the_substrate's_top_layer_over_lying_on_it_eV": {"r²SCAN+rVV10": -0.32, "PBEsol": -0.3, "rev-vdW-DF2": -0.25, "RPBE": -0.16}, "free_atom's_unpaired_electrons": {"r²SCAN+rVV10": 0.0, "PBEsol": 0.0, "rev-vdW-DF2": 0.0, "RPBE": 0.0}, "bulk_metal_cohesive_energy_eV": {"r²SCAN+rVV10": 1.69, "PBEsol": 1.58, "rev-vdW-DF2": 1.1, "RPBE": 0.74}, "in_r²SCAN+rVV10": {"surface_cell_ang": [[3.177, 0.0], [1.588, 2.751]], "bulk_metal": "hcp, with a = 2.594 Å and c = 4.880 Å", "principal_strains_of_the_layers_percent": {"against its own hcp (0001)": [22.4, 22.4], "against fcc (111) at the same volume per atom": [16.8, 16.8]}, "clean_slab": {"work_function_eV": 3.81}, "with 1 layer": {"neighbours_beneath_from_the_first_layer_up": ["3 Mg at 2.86 Å, and straight above Mg at a depth of 4.77 Å"], "top_layer's_other_places_over_this_one_eV": {"3 Mg at 2.86 Å": 0.0}, "Hirshfeld_moments_from_the_first_layer_up_muB": [0.0], "work_function_eV": 4.32, "atoms_ang": ["Mg 0.000 0.000 2.000", "Mg 3.177 1.834 4.570", "Mg 0.000 0.000 7.131", "Mg 3.177 1.834 9.689", "Mg 0.000 0.000 12.246", "Mg 3.177 1.834 14.806", "Mg 0.000 0.000 17.373", "Mg 3.177 1.834 19.951", "Zn 4.765 2.751 22.141"]}, "with 2 layers": {"neighbours_beneath_from_the_first_layer_up": ["3 Mg at 2.83 Å, and straight above Mg at a depth of 4.74 Å", "3 Zn at 2.59 Å, and straight above Mg at a depth of 3.98 Å"], "top_layer's_other_places_over_this_one_eV": {"3 Zn at 2.61 Å": 0.01}, "Hirshfeld_moments_from_the_first_layer_up_muB": [0.0, 0.0], "work_function_eV": 4.22, "atoms_ang": ["Mg 0.000 0.000 2.000", "Mg 3.177 1.834 4.570", "Mg 0.000 0.000 7.131", "Mg 3.177 1.834 9.686", "Mg 0.000 0.000 12.243", "Mg 3.177 1.834 14.804", "Mg 0.000 0.000 17.370", "Mg 3.177 1.834 19.956", "Zn 4.765 2.751 22.113", "Zn 7.942 4.585 23.937"]}, "with 3 layers": {"neighbours_beneath_from_the_first_layer_up": ["3 Mg at 2.82 Å, and straight above Mg at a depth of 4.72 Å", "3 Zn at 2.59 Å, and straight above Mg at a depth of 3.96 Å", "3 Zn at 2.58 Å, and straight above Zn at a depth of 3.64 Å"], "top_layer's_other_places_over_this_one_eV": {"3 Zn at 2.60 Å": 0.01}, "Hirshfeld_moments_from_the_first_layer_up_muB": [0.0, 0.0, 0.0], "work_function_eV": 4.2, "atoms_ang": ["Mg 0.000 0.000 2.000", "Mg 3.177 1.834 4.570", "Mg 0.000 -0.001 7.136", "Mg 3.177 1.832 9.699", "Mg 0.000 -0.004 12.262", "Mg 3.177 1.829 14.825", "Mg 0.000 -0.006 17.397", "Mg 3.177 1.827 19.981", "Zn 4.765 2.744 22.116", "Zn 7.942 4.578 23.941", "Zn 9.530 5.495 25.754"]}, "with the buried layer": {"top_atoms_ang": ["Mg 3.177 1.834 14.812", "Mg 0.000 0.000 17.404", "Zn 3.177 1.834 19.566", "Mg 4.765 2.751 21.746"]}}, "run_times": ["r²SCAN+rVV10 relaxation of a bulk metal in the DFT code, 2 runs (2 atoms): 10 to 15 s each on 8 vCPUs (AMD EPYC).", "r²SCAN+rVV10 relaxation of a clean slab (8 atoms): 35 s on 16 vCPUs (AMD EPYC).", "r²SCAN+rVV10 relaxation of whole layers, with the search for lower states, in the DFT code, 10 runs (9 to 11 atoms): 60 to 178 s each on 8 vCPUs (AMD EPYC).", "r²SCAN+rVV10 relaxation of whole layers from a shifted start, with no symmetry, in the DFT code, 4 runs (9 to 11 atoms): 32 to 64 s each on 8 vCPUs (AMD EPYC).", "PBEsol relaxation of a bulk metal in the DFT code, 2 runs (2 atoms): 7 to 8 s each on 8 vCPUs (AMD EPYC).", "PBEsol relaxation of a clean slab (8 atoms): 5 s on 16 vCPUs (AMD EPYC).", "PBEsol relaxation of whole layers, with the search for lower states, in the DFT code, 4 runs (9 to 11 atoms): 28 to 86 s each on 8 vCPUs (AMD EPYC).", "PBEsol relaxation of whole layers from a shifted start, with no symmetry, in the DFT code, 4 runs (9 to 11 atoms): 29 to 52 s each on 8 vCPUs (AMD EPYC).", "rev-vdW-DF2 relaxation of a bulk metal in the DFT code, 2 runs (2 atoms): 12 to 13 s each on 8 vCPUs (AMD EPYC).", "rev-vdW-DF2 relaxation of a clean slab (8 atoms): 8 s on 16 vCPUs (AMD EPYC).", "rev-vdW-DF2 relaxation of whole layers, with the search for lower states, in the DFT code, 4 runs (9 to 11 atoms): 70 to 137 s each on 8 vCPUs (AMD EPYC).", "rev-vdW-DF2 relaxation of whole layers from a shifted start, with no symmetry, in the DFT code, 4 runs (9 to 11 atoms): 35 to 50 s each on 8 vCPUs (AMD EPYC, Intel Xeon).", "RPBE relaxation of a bulk metal in the DFT code, 2 runs (2 atoms): 7 to 8 s each on 8 vCPUs (AMD EPYC).", "RPBE relaxation of a clean slab (8 atoms): 5 s on 16 vCPUs (AMD EPYC).", "RPBE relaxation of whole layers, with the search for lower states, in the DFT code, 4 runs (9 to 11 atoms): 71 to 116 s each on 8 vCPUs (AMD EPYC).", "RPBE relaxation of whole layers from a shifted start, with no symmetry, in the DFT code, 4 runs (9 to 11 atoms): 34 to 49 s each on 8 vCPUs (AMD EPYC).", "r²SCAN+rVV10 single point of a clean slab, with the search for lower states, in the DFT code (8 atoms): 29 s on 16 vCPUs (AMD EPYC).", "r²SCAN+rVV10 states of a free atom in the DFT code (1 atoms): 23 s on 8 vCPUs (AMD EPYC).", "PBEsol single point of a clean slab, with the search for lower states, in the DFT code (8 atoms): 26 s on 16 vCPUs (AMD EPYC).", "PBEsol states of a free atom in the DFT code (1 atoms): 11 s on 8 vCPUs (AMD EPYC).", "rev-vdW-DF2 single point of a clean slab, with the search for lower states, in the DFT code (8 atoms): 26 s on 16 vCPUs (AMD EPYC).", "rev-vdW-DF2 states of a free atom in the DFT code (1 atoms): 14 s on 8 vCPUs (AMD EPYC).", "RPBE single point of a clean slab, with the search for lower states, in the DFT code (8 atoms): 23 s on 16 vCPUs (AMD EPYC).", "RPBE states of a free atom in the DFT code (1 atoms): 7 s on 8 vCPUs (AMD EPYC)."]}